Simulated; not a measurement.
{"property": "local vibrational modes of a defect", "host": "β-Si₃N₄", "formula": "Si3N4", "defect": "C on a site of Si paired with a vacancy of N", "symbol": "C_Si–v_N", "charge": "+1", "space_group_of_the_host": "P6_3/m", "series": ["Local modes of C on a site of Si paired with another defect, in β-Si₃N₄", "Local modes of C_Si–v_N in β-Si₃N₄, by charge", "Local modes of C_Si–v_N(+1) across hosts"], "method": "Every value is calculated by DFT, and not measured, in the plane-wave PAW program VASP 6.6.1, and is in the meta-GGA r²SCAN unless it's under another method's name. The cell has 84 sites, on the lattice of r²SCAN in our DFT code, with one mean-value k-point, a cutoff of 500 eV and the PAW files C_GW_new, N_GW_new and Si. Its charge has a uniform background, and its forces no correction for that. Each run began with a rough one in PBEsol, from neutral atoms, whose mismatch in charge can set off a BRMIX warning there. The form and spin that it starts from were the lowest at this charge in HSE06, in a search of many sites, shapes and spins in our DFT code, on an earlier build, in which this charge is stable for some Fermi levels. That leaves out states whose carrier spreads into the host's bands. Such a search misses a lower form in about 4% of cases. r²SCAN relaxed that start, and moved the light atom (C#1) by ±0.02 Å along three axes. The other force constants began as the perfect supercell's in r²SCAN, with guessed springs for new bonds. Those that a local mode needs were then calculated, by further moves along it, until at least 95% of it lay along calculated moves. That analysis is by our own code. To compare methods, the screened hybrid HSE06 and the GGAs PBEsol and RPBE were each set to relax the defect in that cell, and to move it there along the highest of those modes, up to three (only the highest of a degenerate set), allowing for a small change in their shape. All keep that one lattice. Each method's own would change its values. There is no dispersion term, spin–orbit coupling, temperature or zero-point expansion of the lattice.", "lab_check": "For modes of heavier atoms, r²SCAN passed a check against 45 measured lines in semiconductors, with none in an oxide. It found no mode for one. Its harmonic values of the rest were 2.0% off on average and 9% at worst, and its changes between defects in one host were 8% off, with the right sign in 269 of the 270 that were over 3%. HSE06 was about 2% off, and PBEsol and RPBE 3 to 4% too low. Over both H and heavier atoms, 45 isotope shifts were 4.6% off. Most of the measured lines were read in abstracts, reviews and tables, and no mode in a gap of the host's bands was among them.", "known_error": "In 95 defects in oxides, nitrides and other crystals with wide gaps, a cell of about twice this size changed local modes by 0.5% on average and 2.6% at most, but for one that relaxed otherwise. A 2×2×2 k-mesh changed those of about 120 defects by 0.2% on average and 3% at most. Harder PAW files at 950 eV changed 115 defects' modes by 0.5% on average and 7% at most. Moving every atom changed three defects' by at most 0.2%. A mode near a band's edge can count as local in one cell and not in another, and one can be missed if it's weakly localised, above all in a gap, or if it lies mostly on a displaced neighbour. Under 1,000 cm⁻¹ HSE06's values, which come from its forces, are now and then rough. ", "definitions": "A local mode here lies outside the perfect crystal's phonon bands (over 1% above their top, or in a gap and 2.5% clear of them), and has at least 30% of its kinetic energy on the light atoms and their neighbours. The defect's other atoms may have modes of their own, which are given apart, and only where they were calculated and lie over 2% above the bands. The point group is that of the atoms within about 3 Å of the defect, to 0.05 Å. Modes that it makes degenerate are given as one, at their mean, since the cell's shape and its k-points can split them, and can lower the point group too. Wavenumbers are harmonic unless they're called anharmonic, and are for each element's commonest isotope. Whether a mode shows in infrared absorption or Raman scattering isn't calculated. A light atom's force constants and own wavenumbers are with every other atom held, along its three principal axes, and aren't lines of a spectrum. Its quartiles are those of the wavenumbers among which its kinetic energy along that axis is shared once all atoms move. Inside the host's bands these are rough, since they rest mostly on the perfect crystal's force constants, and are no sharp lines. A small v is a vacancy.", "structure_in_r²SCAN": {"shape": "One C lies 0.68 Å from a 4-fold site of Si, with 3 N at 1.37 to 1.40 Å. A 3-fold site of N is empty, 2.41 Å from the C.", "point_group": "Cs", "atoms_Å": {"C#1": "0.000 0.000 0.000", "N#2": "1.372 -0.085 -0.003", "N#3": "-0.682 0.026 1.227", "N#4": "-0.688 0.023 -1.224"}, "largest_force_left_eV/Å": 0.009}, "electrons_in_r²SCAN": {"net_spin_μB": 0, "least_gap_within_one_spin_at_the_k_point_eV": 3.3, "energies_of_other_net_spins_above_it_unrelaxed_eV": {"2 μB": 3.51}}, "top_of_the_host's_phonon_bands_in_r²SCAN": "1121 cm⁻¹, from the force constants of a perfect cell of 168 sites. Those lack the long-range field of the longest longitudinal optical waves, which may lie higher, or in a gap. Without that field a gap among the optical bands can also close, and a mode in it then isn't listed.", "local_modes": [{"r²SCAN_wavenumber_cm⁻¹": 1290, "degeneracy": 1, "lies": "15% above the host's phonon bands", "motion": "It mainly stretches N#2–C#1.", "shares_of_its_kinetic_energy": {"C#1": 0.63, "N#2": 0.24, "N#3": 0.03, "N#4": 0.03}, "moves_for_a_longest_of_1": {"C#1": "-1.00 -0.01 0.01", "N#2": "0.57 -0.07 0.00", "N#3": "0.19 0.04 -0.04", "N#4": "0.18 0.04 0.03"}, "changes_of_bonds_with_those_moves": {"C#1–N#2": 1.57, "C#1–N#4": -0.59, "C#1–N#3": -0.62}, "direction_of_C#1's_move": "89° from the c axis", "isotopes_in_r²SCAN": [{"change": "¹³C in place of ¹²C at C#1", "wavenumber_cm⁻¹": 1259, "shift_cm⁻¹": -31.2}, {"change": "¹⁵N in place of ¹⁴N at N#2", "wavenumber_cm⁻¹": 1280, "shift_cm⁻¹": -9.8}], "by_method_cm⁻¹": {"r²SCAN": 1290, "HSE06": 1321, "PBEsol": 1294, "RPBE": 1287}, "methods'_range_as_%_of_their_mean": 2.6}, {"r²SCAN_wavenumber_cm⁻¹": 1210, "degeneracy": 1, "lies": "8% above the host's phonon bands", "shares_of_its_kinetic_energy": {"C#1": 0.61, "N#4": 0.1, "N#3": 0.1, "N#2": 0.04}, "moves_for_a_longest_of_1": {"C#1": "0.02 0.00 1.00", "N#2": "0.00 0.00 -0.23", "N#3": "0.07 -0.04 -0.37", "N#4": "-0.08 0.03 -0.37"}, "changes_of_bonds_with_those_moves": {"C#1–N#4": 1.24, "C#1–N#3": -1.22}, "direction_of_C#1's_move": "1° from the c axis", "isotopes_in_r²SCAN": [{"change": "¹³C in place of ¹²C at C#1", "wavenumber_cm⁻¹": 1182, "shift_cm⁻¹": -27.9}], "by_method_cm⁻¹": {"r²SCAN": 1210, "HSE06": 1240, "PBEsol": 1226, "RPBE": 1216}, "methods'_range_as_%_of_their_mean": 2.5}], "light_atoms_in_r²SCAN": [{"atom": "C#1", "neighbours_Å": {"N#2": 1.375, "N#4": 1.404, "N#3": 1.404}, "principal_axes": [{"axis": "-1.00 -0.02 0.00", "force_constant_eV/Å²": 53.2, "own_wavenumber_cm⁻¹": 1098, "quartiles_cm⁻¹": [660, 1290, 1290]}, {"axis": "0.00 0.00 1.00", "force_constant_eV/Å²": 46.9, "own_wavenumber_cm⁻¹": 1031, "quartiles_cm⁻¹": [590, 1210, 1210]}, {"axis": "-0.02 1.00 0.00", "force_constant_eV/Å²": 20.0, "own_wavenumber_cm⁻¹": 674, "quartiles_cm⁻¹": [520, 720, 740]}]}], "bonds_by_method_Å": {"mean from C#1 to N#2, N#4 and N#3": {"r²SCAN": 1.394, "HSE06": 1.389, "PBEsol": 1.392, "RPBE": 1.395}}, "host_crystal": {"primitive_cell_Å": ["0.0000 0.0000 -2.9061", "3.8027 -6.5865 0.0000", "-7.6055 0.0000 0.0000"], "supercell_matrices": {"84 sites": [[2, 1, 0], [2, -1, -1], [-2, 0, -1]]}}, "run_times": ["r²SCAN relaxation, force constants and local modes, in VASP, in the small cell (83 atoms): 2,712 s on 16 vCPUs (AMD EPYC).", "HSE06 relaxation and displacements, in VASP, in the small cell (83 atoms): 1,050 s on 16 vCPUs (AMD EPYC).", "PBEsol relaxation and displacements, in VASP, in the small cell (83 atoms): 212 s on 16 vCPUs (AMD EPYC).", "RPBE relaxation and displacements, in VASP, in the small cell (83 atoms): 263 s on 16 vCPUs (AMD EPYC).", "r²SCAN single point at another spin, in VASP, in the small cell (83 atoms): 191 s on 16 vCPUs (AMD EPYC)."]}